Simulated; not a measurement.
{"material": "Immm K₂PtS₂(001) on Fm-3m BaO(100)", "family": "junctions of semiconductors and insulators", "design": {"substrate": "BaO", "film": "K2PtS2", "fit": 1}, "method": "One abrupt interface between two stoichiometric slabs in vacuum, at 0 K, with the film strained to the substrate. Indices are on the axes of each space group's standard setting. Each crystal was relaxed beforehand in r²SCAN+rVV10 in VASP. The learned potential PET-MAD ranked its faces and endings, and with D3 chose the arrangement, and but for magnetic metals and some other magnets set the film's thinning and inner displacements and each slab's far face, which DFT holds as they are. r²SCAN+rVV10 in our DFT code (PAW, 480 eV, dipole correction) relaxed up to 6 Å on each side of the interface, and the same atoms of each slab alone, for up to three pairs of endings. The values are those of the pair with the highest work of separation less the cost of its two cuts, which is the potential's less what the bare slabs gain in DFT. Band edges are those of the unstrained bulk crystals in HSE06, plus any spin–orbit shift from r²SCAN in VASP, lined up by the atoms' potentials in each slab's middle, and followed to the interface along any field there.", "check_against_measurements": {"summary": "The valence offsets were compared with published measurements on 103 pairs, whatever face was measured, and the conduction offsets on 40, many of them derived from measured gaps. They were 0.91 and 0.93 eV off (root mean square). Half of the valence offsets were within 0.38 eV, but 19 missed by over 1 eV, and the worst by 3.9 eV. Sorted afterwards, those with a face that is said to be made neutral by a partly filled plane, or with a warning of a field, did no better than predicting no change, and those with a gap of over 6 eV were about 1.2 eV off. The work and the dipole are unchecked. About a fifth of the library was added after this comparison: most of its magnets, ordered alloys and semimetals, every crystal of over 24 atoms, and those with Pr, Nd or a noble gas.", "properties": {"valence offset": {"bar": "missed, with a mean error in a change of 0.92 eV, against a bar of 0.35 and 1.76 for predicting no change", "least_change_taken_as_resolved": "0.95 eV"}, "conduction offset": {"bar": "missed, with a mean error in a change of 0.70 eV, against a bar of 0.35 and 1.42 for predicting no change", "least_change_taken_as_resolved": "0.95 eV"}}}, "known_limit": "Our DFT code often warns that a k-mesh, which is shifted off Γ, lacks the crystal's symmetry. For 107 bulk crystals with that warning, the HSE06 gaps were within 0.1 eV of VASP's. Its effect on the slabs is untested.", "warnings": ["Nothing tests how far the two crystals would react in time, or whether this interface could be grown. Other faces, endings or oxygen contents can give very different values."], "substrate": {"formula": "BaO", "space_group": "Fm-3m", "lattice_lengths_A": [5.516, 5.516, 5.516], "face": "(100)", "cells_in_the_ending": 1, "outer_planes_before_relaxing": "BaO, BaO at 2.8 Å", "on_the_relaxed_bare_face": "each element's outermost atom lies at a depth of 0.0 Å for Ba and 0.1 Å for O", "hse06_gap_eV": 3.23, "r2scan_rvv10_gap_without_spin_orbit_coupling_eV": 2.27, "spin_orbit_coupling_included": true, "bare_ionisation_energy_eV": 4.07, "bare_electron_affinity_eV": 0.84}, "film": {"formula": "K2PtS2", "space_group": "Immm", "lattice_lengths_A": [3.61, 7.057, 9.307], "face": "(001)", "cells_in_the_ending": 1, "outer_planes_before_relaxing": "K, PtS₂ at 1.8 Å", "on_the_relaxed_bare_face": "each element's outermost atom lies at a depth of 0.0 Å for K, 1.6 Å for Pt and 1.6 Å for S", "note": "The lattice lengths are the unstrained crystal's, and the bare levels the strained film's.", "hse06_gap_eV": 2.4, "r2scan_rvv10_gap_without_spin_orbit_coupling_eV": 1.49, "spin_orbit_coupling_included": true, "bare_ionisation_energy_eV": 2.34, "bare_electron_affinity_eV": -0.06}, "fit": "5 cells of K₂PtS₂(001) on 8 of BaO(100), with [110] along [011], in 121.7 Å² and 237 atoms; the film is strained by −1.1% and −3.4% in the plane and +1.0% along its normal", "values": {"valence_offset_eV": 0.69, "conduction_offset_eV": -0.13, "work_of_separation_J_per_m2": 0.39, "shortest_distance_across_A": 2.55, "interface_dipole_eV": -1.04, "alignment": "between types I and II, as the two conduction edges are nearly level"}, "standard_errors": {}, "definitions": {"valence_offset_eV": "The film's valence edge less the substrate's.", "conduction_offset_eV": "The film's conduction edge less the substrate's.", "work_of_separation_J_per_m2": "The energy to part the interface into two relaxed slabs, with the film still strained.", "shortest_distance_across_A": "The shortest distance between an atom of the substrate and one of the film.", "interface_dipole_eV": "How far joining raises the film's levels against the substrate's, from where a common vacuum level puts them."}, "search": ["the learned potential PET-MAD, with D3's dispersion, relaxed 32 placings, and has a work of separation of 0.46 J/m² for this one", "BaO ends, before relaxing and in one cell of its face, in BaO, BaO at 2.8 Å", "K₂PtS₂ ends, before relaxing and in one cell of its face, in K, PtS₂ at 1.8 Å"], "other_endings": [], "bonding": "shortest distance across 2.55 Å (K–O, the film's atom first); contacts within 1.17 times their covalent radii and 0.7 Å of both atoms' shortest: K–O 4.1 per nm² at 2.55–3.02 Å, K–Ba 4.9 per nm² at 3.12–3.62 Å, Pt–Ba 2.5 per nm² at 3.55–3.91 Å", "structure": {"cell_A": [[7.801, 0.0, 0.0], [0.0, 15.603, 0.0], [0.0, 0.0, 56.0]], "symbols": "Ba O Ba O Ba O Ba O Ba O Ba O Ba O Ba O Ba O Ba O Ba O Ba O Ba O Ba O Ba O Ba O Ba O Ba O Ba O Ba O Ba O Ba O Ba O Ba O Ba O Ba O Ba O Ba O Ba O Ba O Ba O Ba O Ba O Ba O Ba O Ba O Ba O Ba O Ba O Ba O Ba O Ba O Ba O Ba O Ba O Ba O Ba O Ba O Ba O Ba O Ba O Ba O Ba O Ba O Ba O Ba O K Pt S S K K Pt S S K K Pt S S K K Pt S S K K Pt S S K K Pt S S K K Pt S S K K Pt S S K K Pt S S K K Pt S S K K Pt S S K K Pt S S K K Pt S S K K Pt S S K K Pt S S K K Pt S S K K Pt S S K K Pt S S K K Pt S S K K Pt S S K K Pt S S K K Pt S S K K Pt S S K K Pt S S K K Pt S S K", "substrate_atoms": 112, "positions_from_the_learned_potential_A": [[7.8, 3.9, 7.51], [1.95, 1.94, 7.65], [1.95, 1.95, 10.24], [7.79, 3.9, 10.18], [-0.0, 3.9, 13.02], [1.95, 1.95, 13.02], [1.95, 1.95, 15.78], [-0.0, 3.9, 15.78], [-0.0, 3.9, 18.54], [1.95, 1.95, 18.54], [1.98, 1.98, 21.32], [7.8, 3.93, 21.28], [0.04, 0.25, 23.8], [1.76, 2.21, 24.0], [7.8, 7.8, 7.51], [1.95, 5.84, 7.65], [1.95, 5.85, 10.24], [7.79, 7.81, 10.18], [-0.0, 7.8, 13.02], [1.95, 5.85, 13.02], [1.95, 5.85, 15.78], [-0.0, 7.8, 15.78], [-0.0, 7.8, 18.54], [1.95, 5.85, 18.54], [1.86, 5.81, 21.37], [0.0, 7.83, 21.27], [7.75, 4.2, 24.44], [1.85, 5.95, 24.07], [7.8, 11.7, 7.51], [1.95, 9.74, 7.65], [1.95, 9.76, 10.24], [7.79, 11.71, 10.18], [-0.0, 11.7, 13.02], [1.95, 9.75, 13.02], [1.95, 9.75, 15.78], [-0.0, 11.7, 15.78], [-0.0, 11.7, 18.54], [1.95, 9.75, 18.54], [1.94, 9.72, 21.26], [7.79, 11.7, 21.35], [0.24, 8.02, 24.63], [1.94, 9.73, 23.89], [7.8, 15.6, 7.51], [1.95, 13.64, 7.65], [1.95, 13.66, 10.24], [7.79, 0.0, 10.18], [0.0, -0.0, 13.02], [1.95, 13.65, 13.02], [1.95, 13.65, 15.78], [0.0, -0.0, 15.78], [-0.0, 0.0, 18.54], [1.95, 13.65, 18.54], [2.06, 13.71, 21.34], [0.02, 0.01, 21.3], [0.12, 11.83, 23.85], [1.89, 13.75, 24.0], [3.9, 3.9, 7.51], [5.85, 1.94, 7.65], [5.85, 1.95, 10.24], [3.89, 3.9, 10.18], [3.9, 3.9, 13.02], [5.85, 1.95, 13.02], [5.85, 1.95, 15.78], [3.9, 3.9, 15.78], [3.9, 3.9, 18.54], [5.85, 1.95, 18.54], [5.84, 1.93, 21.25], [3.89, 3.88, 21.34], [4.16, 15.31, 24.67], [5.67, 1.69, 23.83], [3.9, 7.8, 7.51], [5.85, 5.84, 7.65], [5.85, 5.85, 10.24], [3.89, 7.81, 10.18], [3.9, 7.8, 13.02], [5.85, 5.85, 13.02], [5.85, 5.85, 15.78], [3.9, 7.8, 15.78], [3.9, 7.8, 18.54], [5.85, 5.85, 18.54], [5.94, 5.83, 21.32], [3.92, 7.82, 21.29], [4.02, 3.6, 23.91], [5.65, 5.75, 23.95], [3.9, 11.7, 7.51], [5.85, 9.74, 7.65], [5.85, 9.76, 10.24], [3.89, 11.71, 10.18], [3.9, 11.7, 13.02], [5.85, 9.75, 13.02], [5.85, 9.75, 15.78], [3.9, 11.7, 15.78], [3.9, 11.7, 18.54], [5.85, 9.75, 18.54], [5.9, 9.74, 21.39], [3.92, 11.69, 21.52], [3.9, 7.66, 23.75], [5.8, 9.74, 24.26], [3.9, 15.6, 7.51], [5.85, 13.64, 7.65], [5.85, 13.66, 10.24], [3.89, 0.0, 10.18], [3.9, -0.0, 13.02], [5.85, 13.65, 13.02], [5.85, 13.65, 15.78], [3.9, -0.0, 15.78], [3.9, -0.0, 18.54], [5.85, 13.65, 18.54], [5.79, 13.67, 21.37], [3.9, 15.57, 21.18], [3.78, 11.54, 24.24], [5.96, 13.59, 24.11], [0.19, 14.55, 48.49], [4.86, 0.5, 46.9], [7.03, 1.37, 46.9], [2.69, 15.24, 46.88], [0.17, 14.55, 44.99], [5.64, 2.06, 44.01], [0.96, 0.5, 42.16], [1.58, 13.85, 42.16], [6.59, 15.24, 42.16], [5.64, 2.07, 40.33], [0.18, 14.55, 39.28], [4.86, 0.5, 37.46], [7.04, 1.37, 37.46], [2.69, 15.24, 37.46], [0.18, 14.55, 35.63], [5.64, 2.06, 34.58], [0.96, 0.5, 32.75], [1.58, 13.85, 32.76], [6.59, 15.24, 32.76], [5.64, 2.07, 30.88], [0.17, 14.57, 29.93], [4.84, 0.52, 28.0], [5.44, 13.88, 28.12], [1.12, 12.09, 28.12], [0.22, 14.32, 26.52], [1.75, 2.06, 48.49], [6.42, 3.62, 46.9], [0.79, 4.49, 46.9], [4.25, 2.76, 46.88], [1.73, 2.07, 44.99], [7.2, 5.18, 44.01], [2.52, 3.62, 42.16], [3.14, 1.37, 42.16], [0.34, 2.76, 42.16], [7.2, 5.19, 40.33], [1.74, 2.06, 39.28], [6.42, 3.62, 37.46], [0.8, 4.49, 37.46], [4.25, 2.76, 37.46], [1.74, 2.07, 35.63], [7.2, 5.18, 34.58], [2.52, 3.62, 32.75], [3.14, 1.37, 32.76], [0.34, 2.76, 32.76], [7.21, 5.18, 30.91], [1.73, 2.08, 29.91], [6.44, 3.61, 27.95], [7.01, 1.34, 27.93], [2.68, 15.23, 28.06], [1.76, 2.01, 26.57], [3.31, 5.18, 48.49], [0.18, 6.74, 46.9], [2.35, 7.61, 46.9], [5.81, 5.88, 46.88], [3.29, 5.19, 44.99], [0.96, 8.3, 44.01], [4.08, 6.74, 42.16], [4.7, 4.49, 42.16], [1.91, 5.88, 42.16], [0.96, 8.31, 40.33], [3.3, 5.18, 39.28], [0.18, 6.74, 37.46], [2.36, 7.61, 37.46], [5.81, 5.88, 37.46], [3.3, 5.19, 35.63], [0.96, 8.3, 34.58], [4.08, 6.74, 32.75], [4.7, 4.49, 32.76], [1.91, 5.88, 32.76], [0.97, 8.3, 30.93], [3.3, 5.17, 29.91], [0.2, 6.74, 28.02], [0.8, 4.49, 27.95], [4.27, 2.79, 27.93], [3.26, 5.38, 26.46], [4.87, 8.3, 48.49], [1.74, 9.87, 46.9], [3.91, 10.73, 46.9], [7.37, 9.0, 46.88], [4.85, 8.31, 44.99], [2.52, 11.42, 44.01], [5.64, 9.87, 42.16], [6.26, 7.61, 42.16], [3.47, 9.0, 42.16], [2.52, 11.43, 40.33], [4.86, 8.3, 39.28], [1.74, 9.87, 37.46], [3.92, 10.73, 37.46], [7.37, 9.0, 37.46], [4.86, 8.31, 35.63], [2.52, 11.43, 34.58], [5.64, 9.87, 32.75], [6.26, 7.61, 32.76], [3.47, 9.0, 32.76], [2.52, 11.42, 30.95], [4.85, 8.3, 29.97], [1.75, 9.86, 28.08], [2.36, 7.63, 28.03], [5.83, 5.86, 28.11], [4.97, 8.39, 26.63], [6.43, 11.43, 48.49], [3.3, 12.99, 46.9], [5.47, 13.85, 46.9], [1.13, 12.12, 46.88], [6.41, 11.43, 44.99], [4.08, 14.54, 44.01], [7.2, 12.99, 42.16], [0.02, 10.73, 42.16], [5.03, 12.12, 42.16], [4.08, 14.55, 40.33], [6.42, 11.43, 39.28], [3.3, 12.99, 37.46], [5.48, 13.85, 37.46], [1.13, 12.12, 37.46], [6.42, 11.43, 35.63], [4.08, 14.55, 34.58], [7.2, 12.99, 32.75], [0.02, 10.73, 32.76], [5.03, 12.12, 32.76], [4.07, 14.55, 30.94], [6.42, 11.44, 29.97], [3.29, 12.99, 28.06], [3.9, 10.74, 28.09], [7.4, 8.99, 28.12], [6.33, 11.41, 26.6]], "relaxed_positions_A": [[7.8, 3.9, 7.51], [1.95, 1.94, 7.65], [1.95, 1.95, 10.24], [7.79, 3.9, 10.18], [0.0, 3.9, 13.02], [1.95, 1.95, 13.02], [1.95, 1.95, 15.78], [0.0, 3.9, 15.78], [0.0, 3.9, 18.54], [1.95, 1.95, 18.54], [1.99, 1.97, 21.33], [7.8, 3.93, 21.35], [0.02, 0.24, 23.82], [1.77, 2.18, 24.01], [7.8, 7.8, 7.51], [1.95, 5.84, 7.65], [1.95, 5.85, 10.24], [7.79, 7.81, 10.18], [0.0, 7.8, 13.02], [1.95, 5.85, 13.02], [1.95, 5.85, 15.78], [0.0, 7.8, 15.78], [0.0, 7.8, 18.54], [1.95, 5.85, 18.54], [1.89, 5.82, 21.35], [-0.01, 7.83, 21.29], [7.76, 4.17, 24.33], [1.86, 5.94, 24.05], [7.8, 11.7, 7.51], [1.95, 9.74, 7.65], [1.95, 9.76, 10.24], [7.79, 11.71, 10.18], [0.0, 11.7, 13.02], [1.95, 9.75, 13.02], [1.95, 9.75, 15.78], [0.0, 11.7, 15.78], [0.0, 11.7, 18.54], [1.95, 9.75, 18.54], [1.94, 9.73, 21.24], [7.78, 11.71, 21.34], [0.18, 7.99, 24.53], [1.92, 9.72, 23.84], [7.8, 15.6, 7.51], [1.95, 13.64, 7.65], [1.95, 13.66, 10.24], [7.79, 0.0, 10.18], [0.0, 0.0, 13.02], [1.95, 13.65, 13.02], [1.95, 13.65, 15.78], [0.0, 0.0, 15.78], [0.0, 0.0, 18.54], [1.95, 13.65, 18.54], [2.04, 13.72, 21.32], [0.01, 0.0, 21.31], [0.12, 11.8, 23.85], [1.87, 13.75, 23.99], [3.9, 3.9, 7.51], [5.85, 1.94, 7.65], [5.85, 1.95, 10.24], [3.89, 3.9, 10.18], [3.9, 3.9, 13.02], [5.85, 1.95, 13.02], [5.85, 1.95, 15.78], [3.9, 3.9, 15.78], [3.9, 3.9, 18.54], [5.85, 1.95, 18.54], [5.84, 1.93, 21.23], [3.89, 3.88, 21.34], [4.12, 15.32, 24.62], [5.66, 1.68, 23.79], [3.9, 7.8, 7.51], [5.85, 5.84, 7.65], [5.85, 5.85, 10.24], [3.89, 7.81, 10.18], [3.9, 7.8, 13.02], [5.85, 5.85, 13.02], [5.85, 5.85, 15.78], [3.9, 7.8, 15.78], [3.9, 7.8, 18.54], [5.85, 5.85, 18.54], [5.93, 5.84, 21.31], [3.91, 7.82, 21.29], [4.04, 3.62, 23.93], [5.65, 5.78, 23.92], [3.9, 11.7, 7.51], [5.85, 9.74, 7.65], [5.85, 9.76, 10.24], [3.89, 11.71, 10.18], [3.9, 11.7, 13.02], [5.85, 9.75, 13.02], [5.85, 9.75, 15.78], [3.9, 11.7, 15.78], [3.9, 11.7, 18.54], [5.85, 9.75, 18.54], [5.89, 9.74, 21.38], [3.92, 11.68, 21.51], [3.88, 7.7, 23.77], [5.8, 9.75, 24.26], [3.9, 15.6, 7.51], [5.85, 13.64, 7.65], [5.85, 13.66, 10.24], [3.89, 0.0, 10.18], [3.9, 0.0, 13.02], [5.85, 13.65, 13.02], [5.85, 13.65, 15.78], [3.9, 0.0, 15.78], [3.9, 0.0, 18.54], [5.85, 13.65, 18.54], [5.8, 13.68, 21.36], [3.89, 15.56, 21.18], [3.8, 11.59, 24.19], [5.93, 13.56, 24.09], [0.19, 14.55, 48.55], [4.86, 0.51, 46.96], [7.03, 1.37, 46.96], [2.69, 15.25, 46.95], [0.17, 14.55, 45.06], [5.64, 2.07, 44.08], [0.96, 0.51, 42.22], [1.58, 13.85, 42.22], [6.59, 15.25, 42.22], [5.64, 2.07, 40.4], [0.18, 14.55, 39.35], [4.86, 0.51, 37.52], [7.04, 1.37, 37.52], [2.69, 15.25, 37.52], [0.18, 14.55, 35.7], [5.64, 2.07, 34.65], [0.96, 0.51, 32.82], [1.58, 13.85, 32.82], [6.59, 15.25, 32.82], [5.64, 2.07, 30.88], [0.17, 14.57, 29.97], [4.84, 0.53, 28.01], [5.45, 13.88, 28.16], [1.12, 12.09, 28.19], [0.27, 14.26, 26.49], [1.75, 2.07, 48.55], [6.42, 3.63, 46.96], [0.79, 4.49, 46.96], [4.25, 2.76, 46.95], [1.73, 2.07, 45.06], [7.2, 5.19, 44.08], [2.52, 3.63, 42.22], [3.14, 1.37, 42.22], [0.35, 2.76, 42.22], [7.2, 5.19, 40.4], [1.74, 2.07, 39.35], [6.42, 3.63, 37.52], [0.8, 4.49, 37.52], [4.25, 2.76, 37.52], [1.74, 2.07, 35.7], [7.2, 5.19, 34.65], [2.52, 3.63, 32.82], [3.14, 1.37, 32.82], [0.35, 2.76, 32.82], [7.21, 5.18, 30.93], [1.74, 2.08, 29.95], [6.45, 3.61, 27.97], [7.02, 1.33, 27.93], [2.67, 15.24, 28.09], [1.76, 2.03, 26.56], [3.31, 5.19, 48.55], [0.18, 6.75, 46.96], [2.35, 7.61, 46.96], [5.81, 5.88, 46.95], [3.29, 5.19, 45.06], [0.96, 8.31, 44.08], [4.08, 6.75, 42.22], [4.7, 4.49, 42.22], [1.91, 5.88, 42.22], [0.96, 8.31, 40.4], [3.3, 5.19, 39.35], [0.18, 6.75, 37.52], [2.36, 7.61, 37.52], [5.81, 5.88, 37.52], [3.3, 5.19, 35.7], [0.96, 8.31, 34.65], [4.08, 6.75, 32.82], [4.7, 4.49, 32.82], [1.91, 5.88, 32.82], [0.97, 8.3, 30.97], [3.31, 5.17, 29.95], [0.2, 6.74, 28.06], [0.81, 4.49, 28.01], [4.27, 2.81, 27.93], [3.22, 5.41, 26.42], [4.87, 8.31, 48.55], [1.74, 9.87, 46.96], [3.91, 10.73, 46.96], [7.37, 9.0, 46.95], [4.85, 8.31, 45.06], [2.52, 11.43, 44.08], [5.64, 9.87, 42.22], [6.26, 7.61, 42.22], [3.47, 9.0, 42.22], [2.52, 11.43, 40.4], [4.86, 8.31, 39.35], [1.74, 9.87, 37.52], [3.92, 10.73, 37.52], [7.37, 9.0, 37.52], [4.86, 8.31, 35.7], [2.52, 11.43, 34.65], [5.64, 9.87, 32.82], [6.26, 7.61, 32.82], [3.47, 9.0, 32.82], [2.52, 11.43, 30.99], [4.86, 8.3, 30.01], [1.76, 9.86, 28.14], [2.37, 7.63, 28.1], [5.83, 5.87, 28.13], [5.0, 8.4, 26.63], [6.43, 11.43, 48.55], [3.3, 12.99, 46.96], [5.47, 13.85, 46.96], [1.13, 12.12, 46.95], [6.41, 11.43, 45.06], [4.08, 14.55, 44.08], [7.2, 12.99, 42.22], [0.02, 10.73, 42.22], [5.03, 12.13, 42.22], [4.08, 14.55, 40.4], [6.42, 11.43, 39.35], [3.3, 12.99, 37.52], [5.48, 13.85, 37.52], [1.13, 12.13, 37.52], [6.42, 11.43, 35.7], [4.08, 14.55, 34.65], [7.2, 12.99, 32.82], [0.02, 10.73, 32.82], [5.03, 12.13, 32.82], [4.07, 14.56, 30.96], [6.42, 11.44, 30.01], [3.29, 12.99, 28.11], [3.91, 10.75, 28.18], [7.4, 9.01, 28.15], [6.29, 11.42, 26.57]], "largest_force_eV_per_A": 0.029}, "run_times": ["structure search with the learned potential PET-MAD and D3 (237 atoms): 297 s on 16 vCPUs (AMD EPYC).", "r²SCAN+rVV10 potentials and edges of a bulk crystal in our DFT code, 2 runs (2 to 5 atoms): 4 to 10 s each on 16 vCPUs (AMD EPYC, Intel Xeon).", "HSE06 band edges of a bulk crystal in our DFT code, 2 runs (2 to 5 atoms): 5 to 16 s each on 16 vCPUs (AMD EPYC, Intel Xeon).", "r²SCAN+rVV10 relaxation of a slab in our DFT code, 3 runs (112 to 237 atoms): 50 to 1,837 s each on 16 vCPUs (AMD EPYC, Intel Xeon).", "r²SCAN+rVV10 single point of a slab in our DFT code (237 atoms): 514 s on 60 vCPUs (Intel Xeon).", "r²SCAN+rVV10 single point of a slab in our DFT code, 2 runs (112 to 125 atoms): 69 to 177 s each on 16 vCPUs (AMD EPYC, Intel Xeon)."]}